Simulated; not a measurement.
{"series": "On CuCl(110), one Cu atom takes one CNCH₃ after another", "what_changes": "their number", "about": "These values are gathered from the members' own records, and the series may have further members that aren't given here. A pair of members is compared in the methods that have both. The methods disagree on it if two put it in opposite orders, each by more than any stated margin, and it's otherwise too close to tell if one is within that margin. Signs are counted likewise. A percentage is null where the mean size is within the margin. Agreement between methods doesn't show that they're right.", "quantities": [{"quantity": "the energy to take up the last ligand, in eV"}, {"quantity": "the energy for the atom to leave with its ligands, in eV"}, {"quantity": "the energy of the whole removal from this site, in eV"}, {"quantity": "the energy of the whole removal from the bulk crystal, in eV", "methods_and_checks": ["A model of a step in thermal atomic layer etching. Materials and reagents are varied systematically, so this pair needn't be a known or workable etch. Each value is the energy of its equation's right side less the left, so a large positive one is a very unfavourable step. What isn't in square brackets is a gas. Each gas is the one written molecule, though some would condense or form dimers, as those of Al and Ga do strongly. Plane-wave PAW DFT, with no zero-point terms. Learned potentials proposed the structures, r²SCAN+rVV10 converged them, and any other method is a single point on those. RPBE has no dispersion term, so can put a state that dispersion binds, as it does a large adsorbed molecule, far too high. This sort of step hasn't been checked against measurements on surfaces. With two or more ligands on the atom, one search alone can miss a far lower form. "], "agreement": {"margin": 0.03, "all methods but RPBE": {"on_each_pair's_order": {"agree": 1, "disagree": 0}}, "all methods": {"on_each_pair's_order": {"agree": 1, "disagree": 0}}, "HSE06-D3(BJ) against r²SCAN+rVV10": {"on_each_pair's_order": {"agree": 1, "disagree": 0}, "mean_difference": 0.425, "mean_absolute_difference_as_percent_of_the_mean_size": 95.5}, "rev-vdW-DF2 against r²SCAN+rVV10": {"on_each_pair's_order": {"agree": 1, "disagree": 0}, "mean_difference": -0.155, "mean_absolute_difference_as_percent_of_the_mean_size": 34.8}, "ωB97M-V against r²SCAN+rVV10": {"on_each_pair's_order": {"agree": 1, "disagree": 0}, "mean_difference": 0.455, "mean_absolute_difference_as_percent_of_the_mean_size": 102.2}, "RPBE against r²SCAN+rVV10": {"on_each_pair's_order": {"agree": 1, "disagree": 0}, "mean_difference": -0.715, "mean_absolute_difference_as_percent_of_the_mean_size": 160.7}}}]}